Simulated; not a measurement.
{"formula": "Mn2Ni5Sn", "space_group": "Pbam", "property": "plasma frequency and Fermi velocity", "method": {"name": "r²SCAN", "program": "The DFT code and BoltzTraP2 26.3.1", "known_error": "In our tests on 28 metals, its plasma frequencies missed the measured ones by 13% in the median and were mostly too high, most of all in the magnets Fe and FeSn, at 1.7 and 2.6 times the measured."}, "notes": ["The sums over the Fermi surface are at 300 K, without spin–orbit coupling. The plasma frequency is Drude's, unscreened. All electrons are taken to have one mean free path λ, which isn't calculated. Correlations that make electrons heavier are left out.", "These are the figures of the magnetic order that is given, and can change much with that order.", "The remaining notes are on the crystal's structure and ground state.", "r²SCAN can give a metal moments that are too large, or that the real one lacks, and can choose the wrong order."], "caution": "Some of these results are doubtful; see the notes after them.", "structure": {"cell": {"a": 5.163, "b": 10.245, "c": 3.769}, "sites": [["Mn", "4g", 0.2071, 0.1373, 0], ["Ni", "2b", 0, 0, 0.5], ["Ni", "4g", 0.2317, 0.376, 0], ["Ni", "4h", 0.0375, 0.7541, 0.5], ["Sn", "2d", 0, 0.5, 0.5]], "relaxed_in": "r²SCAN", "starting_structure": "a guess, made by putting other elements into a known structure and scaling its cell"}, "values": {"plasma_frequency_eV": 4.15, "rms_fermi_velocity_1e5_m_per_s": 4.72, "resistivity_times_mean_free_path_1e-16_ohm_m2": 16.3, "lowest_plasma_frequency_eV": 3.81, "highest_plasma_frequency_eV": 4.6, "resistivity_times_mean_free_path_along_best_axis_1e-16_ohm_m2": 12.0, "resistivity_times_mean_free_path_along_worst_axis_1e-16_ohm_m2": 20.6, "spin_polarisation_of_current_percent": 83}, "ground_state": {"method": "r²SCAN", "program": "dft", "energy_above_hull_meV_per_atom": 42, "magnetic_order": "ferromagnetic"}, "notes_on_the_results": {"notes": ["The plasma frequency is 4.60 eV along c, 3.99 along b and 3.81 along a, with a root mean square of 4.15.", "The resistivity times λ is 12.0 × 10⁻¹⁶ Ω m² along c, 19.1 along a and 20.6 along b, with a harmonic mean of 16.3.", "The mean plasma frequency is 3.97 eV for the majority spin and 1.22 eV for the minority spin, which add in squares. In these sums the two spins have 0.19 and 0.18 states per eV and atom, with root-mean-square velocities of 6.32 and 1.98 × 10⁵ m/s. With one relaxation time, the current's spin polarisation is 83%, in favour of the majority spin.", "A check of the slopes at some points suggests that the interpolation makes the plasma frequency about 4% too low."]}, "run_times": {"this_property": ["r²SCAN single point with band energies, 64 runs (16 atoms, 440 k-points, spin-polarised): from 52 s (bands at 80 k-points) to 3.1 min (bands at 266 k-points) on 16 vCPUs (Intel Xeon), summing to 1.7 h.", "BoltzTraP2, band interpolation and Boltzmann transport, 4 runs (16 atoms, 19 bands): from 12 s (80 irreducible k-points) to 19 s (1,190 irreducible k-points) on 4 vCPUs (Intel Xeon), summing to 56 s.", "BoltzTraP2, band interpolation and Boltzmann transport, 2 runs (16 atoms, 19 bands): 54 s (3,276 irreducible k-points) and 4.8 min (8,800 irreducible k-points) on 32 vCPUs.", "Together these used 31 vCPU-hours."]}}